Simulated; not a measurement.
{"film": "amorphous In–Zn oxide (In:Zn = 1:5)", "defect": "one added F", "series": "Added F atoms in amorphous In–Zn oxide (In:Zn = 1:5), from site to site", "method": "Plane-wave PAW DFT in our DFT code, at the one k-point (¼, ¼, ¼) and at the film's own fixed lattice. r²SCAN found the structures, with the middle of a smooth cutoff at 330 eV in the searches and then at 540 eV. HSE06, DD-PBE0 and HISS are single points at those structures, at 510 eV. DD-PBE0 has 1/ε∞ = 0.253 of exact exchange, by the film's calculated ε∞, and HISS is a double range-separated hybrid. An even number of electrons was relaxed without spin, and then tested for a lower magnetic state in r²SCAN, but not in the hybrids. \"HSE06, relaxed\" is no single point, but has each structure converged again in HSE06. At each charge DFT relaxed starting structures about the site. Where a first round of those gave a form of the wanted sort, with an even number of electrons, a learned potential proposed more. The lowest form of that sort was taken, which needn't be the lowest in the cell. Where hops were searched, it then settled, step by step, into any lower minimum that it reaches with its charge kept, either over less than 0.2 eV or, if that minimum is no hop away, by a way no higher than its lowest hop. The film wasn't annealed about it. Only the ion F⁻ was searched, between the film's atoms or in the place of an O that it pushes out. The first starts lay within about 3.5 Å of the chosen O, and were followed wherever they relaxed to. A hop moves the defect by over 1.5 Å, or changes which anions are bonded to each other. It keeps its charge all the way, and in r²SCAN has a barrier back of at least 0.15 eV. Ways on which the charge leaves for a band weren't aimed at, and don't count. A move of under 2.5 Å counts only if the ion both loses a metal and gains one. Changing places with an O was hardly searched. A hop may only cross the void that it's in, and leaving that can take several times as much, so the lowest doesn't show how mobile it is. A hop's barrier is r²SCAN's highest saddle over the start, with no zero-point energy or correction for images. Where it has several, those within 0.1 eV of that one were tested too, and some lower ones, as where its prefactor is large. Its rate adds the waiting time over any of them that lengthens the wait by a quarter or more in some method. An untested one may still be the slowest. A rate is along that one way, and counts no time in any minimum but the start. A hop's end may fall further. A single hop may be undone, so these aren't the activation energies of diffusion. Climbing-image nudged elastic bands (NEBs) ran towards the likeliest neighbouring minima. A saddle was sought at each hump, and any that converged was relaxed down both sides, until saddles, or NEBs with no hump, joined the two ends, or a few rounds had run. The lowest hops found are given, with each sort of end in turn. Rates are from harmonic transition-state theory with quantum modes and no thermal expansion, times Skodje and Truhlar's tunnelling factor for a parabolic barrier. A prefactor is one saddle's rate divided by exp(−barrier/kT), so it includes the zero-point energy, which the barrier leaves out. Every method's rate has r²SCAN's prefactor, in which any other mode within 15 cm⁻¹ of zero counts as 15. The modes are the whole cell's, at the lower cutoff. Structures and charges are r²SCAN's. A way that was still unjoined after a few rounds of NEBs was dropped, unless those put it under every joined hop, in which case more were run. In, Ga and Zn count as bonded to O, F or N within 2.65, 2.35 and 2.5 Å, and to Cl within 0.35 more. Two anions are bonded within 2.1 Å, or 2.3 with Cl. A metal's count of O leaves out an added O₂. Its bond to O is broken or made if it passes that length by 0.15 Å on both sides.", "film's_making": "The film is modelled by 6 cubic, periodic and stoichiometric cells of 150 atoms, with no surface and no hydrogen of their own. A learned potential cooled each from a melt, at 30 K/ps from 1,900 to 700 K, at no pressure. Most compositions were cooled more slowly, but those like this one then tend to crystallise. 2 more of this film's cells were dropped for beginning to crystallise. r²SCAN relaxed the cells to zero pressure, though a cube keeps a shear stress of about 1 GPa, and aged them: it put a vacancy (neutral, and +2) or a proton at each O, or a hydride beside each metal atom, relaxed, undid that and relaxed again, and kept any form that was over 0.04 eV lower with no O–O or metal–metal bond. A wider search can still find lower ones. A sputtered or ALD film isn't made so, and its structure may differ.", "known_errors": "At 14 sites of seven such defects in two compositions, r²SCAN's search was repeated with about twice the starts and paths. Two, of F and Cl in an O's place, found lower starts and hadn't ended. Of the others' 14 lowest barriers, eight stayed within 0.05 eV, and six fell, by 3 to 23%, so a lower hop is often missed. Converged again in cells four times as large, in r²SCAN at the lower cutoff, 13 barriers moved by 0.06 eV (root mean square; 4% of their mean), and one of them by about 20%. Another, which moves 26 atoms, didn't converge there. At the same structures, 94 r²SCAN barriers, none of them O₂'s, differed in VASP by 0.05 eV (root mean square; 4% of their mean), and the oxide ion's by 9%. Against the RPA at the same structures, 131 barriers of F, Cl, N₂ and the oxide ion differed by 8% in r²SCAN, 4% in HSE06, 5% in DD-PBE0 and 14% in HISS (root mean squares, over their mean of 1.3 eV). These defects' prefactors weren't tested, and nor was the harmonic approximation.", "lab_check": "We know of no measured barrier or rate that is surely this defect's, so these values are unchecked.", "cell": {"atoms": "In12 Zn60 O78", "side_Å": 12.29, "film's_density_g/cm³": 5.92}, "site": "cell 4, site 115, an O that was chosen at random, apart from its cell's others", "charges": [{"charge": "−1", "start": {"it_is": "a fluoride ion", "its_anions": [{"atom": "F", "its_metals_(and_how_many_O_each_has)": "Zn at 2.10 Å (3 O), In at 2.21 Å (5 O), In at 2.28 Å (5 O)", "Bader_charge_e": -0.8}]}, "search": "21 relaxations at neighbouring places, 21 NEBs and 27 saddles, some of which may be the same", "hops": [{"hop": "F moves to another place", "its_move_Å": 2.55, "its_metals": {"kept": "InZn", "lost": "In", "gained": "Zn"}, "saddles_on_the_way": 1, "film's_change": {"furthest_move": "F by 2.55 Å", "move_over_0.5_Å": "1 F and 1 O", "bonds_broken": "1 Zn–O", "bonds_made": "1 Zn–O"}, "saddle": {"its_unstable_mode_moves_most": "F", "its_anions": [{"atom": "F", "its_metals_(and_how_many_O_each_has)": "Zn at 1.94 Å (3 O), In at 2.11 Å (5 O)", "Bader_charge_e": -0.78}], "atoms_within_3.5_Å_of_the_moving_F_xyz": "F 0.00 0.00 0.00; Zn -0.64 0.03 -1.83; In 1.33 -1.63 0.00; O -1.40 1.06 1.68; O 0.76 -1.30 -2.10; O 0.44 -1.61 2.22; O 2.82 0.08 0.48; In -1.75 -0.89 2.14; Zn 2.52 1.32 -0.92; O -1.20 1.68 -2.59; Zn -2.10 2.51 0.70; O -2.14 -1.11 -2.34; O -0.38 3.41 -0.13", "imaginary_wavenumber_cm⁻¹": 102}, "end": {"it_is": "a fluoride ion", "its_anions": [{"atom": "F", "its_metals_(and_how_many_O_each_has)": "Zn at 1.97 Å (3 O), Zn at 2.05 Å (3 O), In at 2.38 Å (5 O)", "Bader_charge_e": -0.79}]}, "end_over_the_start_eV": {"r²SCAN": 0.77, "HSE06": 0.79, "DD-PBE0": 0.79, "HISS": 0.84, "HSE06, relaxed": 0.78}, "barrier_eV": {"r²SCAN": 0.99, "HSE06": 0.97, "DD-PBE0": 0.97, "HISS": 0.96, "HSE06, relaxed": 0.96}, "barrier's_range_across_methods": {"eV": 0.03, "percent_of_their_mean": 3}, "zero-point_change_eV": 0.01, "rates": {"100 °C": {"prefactor_THz": 6.1, "log10_of_the_rate_per_second": {"r²SCAN": -0.5, "HSE06": -0.3, "DD-PBE0": -0.3, "HISS": -0.2, "HSE06, relaxed": -0.2}, "range_in_decades": 0.4}, "250 °C": {"prefactor_THz": 6.9, "log10_of_the_rate_per_second": {"r²SCAN": 3.3, "HSE06": 3.5, "DD-PBE0": 3.5, "HISS": 3.6, "HSE06, relaxed": 3.6}, "range_in_decades": 0.3}, "400 °C": {"prefactor_THz": 7.3, "log10_of_the_rate_per_second": {"r²SCAN": 5.5, "HSE06": 5.6, "DD-PBE0": 5.6, "HISS": 5.7, "HSE06, relaxed": 5.6}, "range_in_decades": 0.2}}}, {"hop": "F moves to another place", "its_move_Å": 2.6, "its_metals": {"kept": "Zn", "lost": "In2", "gained": "Zn3"}, "saddles_on_the_way": 1, "film's_change": {"furthest_move": "F by 2.60 Å", "move_over_0.5_Å": "1 F"}, "saddle": {"its_unstable_mode_moves_most": "F", "its_anions": [{"atom": "F", "its_metals_(and_how_many_O_each_has)": "Zn at 1.91 Å (3 O), In at 2.37 Å (5 O), Zn at 2.49 Å (4 O)", "Bader_charge_e": -0.81}], "atoms_within_3.5_Å_of_the_moving_F_xyz": "F 0.00 0.00 0.00; Zn 1.03 0.03 -1.61; In 0.04 -0.79 2.23; O 0.98 1.02 1.91; O -1.78 -1.23 1.10; Zn -0.02 2.32 0.92; Zn -1.37 -2.03 -0.81; O -0.33 -1.21 -2.27; Zn -2.64 0.42 0.71; O 0.56 1.72 -2.40; O -2.73 0.87 -1.21; Zn -1.37 2.05 -1.94; O 2.81 -0.57 -1.37; O -1.11 3.26 -0.40", "imaginary_wavenumber_cm⁻¹": 142}, "end": {"it_is": "a fluoride ion", "its_anions": [{"atom": "F", "its_metals_(and_how_many_O_each_has)": "Zn at 1.96 Å (3 O), Zn at 2.04 Å (5 O), Zn at 2.24 Å (4 O), Zn at 2.28 Å (4 O)", "Bader_charge_e": -0.8}]}, "end_over_the_start_eV": {"r²SCAN": 0.87, "HSE06": 0.84, "DD-PBE0": 0.85, "HISS": 0.89, "HSE06, relaxed": 0.84}, "barrier_eV": {"r²SCAN": 1.24, "HSE06": 1.19, "DD-PBE0": 1.2, "HISS": 1.2, "HSE06, relaxed": 1.2}, "barrier's_range_across_methods": {"eV": 0.04, "percent_of_their_mean": 4}, "zero-point_change_eV": 0.0, "rates": {"100 °C": {"prefactor_THz": 21.0, "log10_of_the_rate_per_second": {"r²SCAN": -3.4, "HSE06": -2.8, "DD-PBE0": -2.8, "HISS": -2.9, "HSE06, relaxed": -2.9}, "range_in_decades": 0.6}, "250 °C": {"prefactor_THz": 23.0, "log10_of_the_rate_per_second": {"r²SCAN": 1.4, "HSE06": 1.9, "DD-PBE0": 1.8, "HISS": 1.8, "HSE06, relaxed": 1.8}, "range_in_decades": 0.4}, "400 °C": {"prefactor_THz": 23.0, "log10_of_the_rate_per_second": {"r²SCAN": 4.1, "HSE06": 4.4, "DD-PBE0": 4.4, "HISS": 4.4, "HSE06, relaxed": 4.4}, "range_in_decades": 0.3}}}], "barriers_of_the_other_hops_that_were_found,_in_r²SCAN_at_the_lower_cutoff_eV": [1.29, 1.46]}], "note_on_the_runs": "A run of rough relaxations has up to four, with the time of all and the steps of the longest.", "run_times": ["rough r²SCAN relaxations of a search, in our DFT code, 6 runs (151 atoms): 157 to 829 s each on 4 vCPUs (AMD EPYC, AMD EPYC 9755, Intel Xeon).", "rough r²SCAN bands, with their saddles and descents, in our DFT code, 21 runs (151 atoms): 449 to 4,434 s each on 4 vCPUs (AMD EPYC, AMD EPYC 9755, Intel Xeon).", "r²SCAN saddle search and single point, in our DFT code, 2 runs (151 atoms): 220 to 306 s each on 8 vCPUs (AMD EPYC 9755, Intel Xeon).", "single points in HSE06, DD-PBE0, HISS, with the search for lower states, in our DFT code, 4 runs (151 atoms): 36 to 46 s each on one H100.", "HSE06 saddle search and single point, in our DFT code, 2 runs (151 atoms): 24 to 33 s each on one H100.", "r²SCAN relaxation and single point, in our DFT code, 2 runs (151 atoms): 189 to 258 s each on 8 vCPUs (AMD EPYC 9755).", "HSE06 relaxation and single point, in our DFT code, 2 runs (151 atoms): 19 to 21 s each on one H100.", "the whole cell's rough r²SCAN force constants, by finite differences, in our DFT code, 3 runs (151 atoms): 145 to 159 s each on one H100."]}